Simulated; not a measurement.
{"formula": "Pt2Bi3Te", "space_group": "P2_1", "property": "orbital make-up of the electronic states", "method": {"name": "r²SCAN+rVV10, with Löwdin's projections of the states", "program": "our DFT code", "known_error": "In our tests on 61 crystals, our DFT code and VASP agreed within 0.05 eV on a centre and 1 point on a share nine times in ten, but another choice of orbitals often changes a share by 10 to 60% of itself, and typically moves a centre by 0.1 eV, or by 0.3 for an early metal's d and 0.7 for a metal's p."}, "notes": ["Our DFT code projects the states on free atoms' orbitals, made orthogonal by Löwdin's method, and our own script averages over energy, so counts and shares are approximate.", "A shell's centre is the mean energy of the middle 80% of its filled states, over all its element's atoms, and its marks are the means around their 10% and 90% points. Its count includes its share of the bonds, so a formally empty shell has one too.", "Energies are from the Fermi level, and states are counted down to −12 eV, or −17 for Bi 6s, Bi 6p, Te 5s and Te 5p. A shell may have gaps between its marks, so its centre is a mean and needn't be a level. Weight in a distant band can pull a mark far out, and the centre too.", "Densities of states are of both spins, and are converged to about 5%, except beside narrow peaks and in dips. Those at the Fermi level are averaged over about 0.1 eV, so beside a steep edge they take in its tail.", "The rest of the states lies in shells that aren't named, such as most elements' outer s, or in no orbital, as between the atoms. Most metals' empty p shells aren't projected on, so their neighbours' counts and shares take in part of that weight.", "These states are calculated without spin–orbit coupling, which would split Bi 6p, Pt 5d and Te 5p."], "caution": "The crystal's structure or ground state is in some doubt; see the notes after the results.", "structure": {"cell": {"a": 6.712, "b": 6.714, "c": 6.7, "beta": 90.56}, "sites": [["Pt", "2a", 0.2459, 0, -0.0002], ["Pt", "2a", 0.2491, 0.4961, 0.4963], ["Bi", "2a", 0.1199, 0.8677, 0.3711], ["Bi", "2a", 0.3792, 0.1259, 0.6276], ["Bi", "2a", 0.3772, 0.6263, 0.8705], ["Te", "2a", 0.1228, 0.3688, 0.1297]], "relaxed_in": "r²SCAN+rVV10", "starting_structure": "a guess, made by putting other elements into another crystal's structure, and relaxing or resizing it with learned potentials"}, "values": {"filled_shells": {"Pt 5d": {"electrons_per_atom": 9.0, "centre_eV": -3.74, "lower_mark_eV": -5.3, "upper_mark_eV": -2.3}, "Bi 6s": {"electrons_per_atom": 1.8, "centre_eV": -11.19, "lower_mark_eV": -12.8, "upper_mark_eV": -5.9}, "Bi 6p": {"electrons_per_atom": 3.1, "centre_eV": -3.36, "lower_mark_eV": -6.9, "upper_mark_eV": -0.8}, "Te 5s": {"electrons_per_atom": 1.9, "centre_eV": -12.15, "lower_mark_eV": -13.4, "upper_mark_eV": -6.6}, "Te 5p": {"electrons_per_atom": 4.1, "centre_eV": -4.05, "lower_mark_eV": -6.4, "upper_mark_eV": -1.2}}, "states_at_the_fermi_level_per_eV_per_atom": 0.43, "mean_states_per_eV_per_atom_in_ranges_from_the_fermi_level": {"−1.5 to 0 eV": 0.44, "−0.3 to 0 eV": 0.35, "0 to 0.3 eV": 0.45, "0 to 1.5 eV": 0.39}, "shares_at_the_fermi_level_percent": {"Bi 6p": 39, "Pt 5d": 28, "Te 5p": 18, "Bi 6s": 8, "Te 5s": 2, "the rest": 6}, "states_at_the_fermi_level_per_eV_per_atom_of_its_element": {"Pt 5d": 0.35, "Bi 6s": 0.066, "Bi 6p": 0.33, "Te 5s": 0.049, "Te 5p": 0.46}}, "ground_state": {"method": "r²SCAN+rVV10", "program": "our DFT code", "energy_above_hull_meV_per_atom": 9, "magnetic_order": "none"}, "notes_on_the_results": {"notes": ["Within 1.5 eV of the Fermi level the density of states, per eV and atom and averaged over about 0.1 eV, is highest (0.64) at −1.40 eV. Within 1.5 eV of the Fermi level it is lowest (0.24) at +1.25 eV.", "The remaining notes are on the crystal's structure and ground state.", "Learned potentials relaxed some other structures of this formula and put them higher, and DFT didn't calculate them, so one may still be lower."]}, "run_times": {"this_property": ["Our DFT code, r²SCAN+rVV10 single point with density of states (12 atoms, 6×6×6 k-mesh, 10×10×10 k-mesh for the density of states): 2.2 min on 16 vCPUs (AMD EPYC)."]}}